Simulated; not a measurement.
{"formula": "V6MnAl", "space_group": "Pm-3", "property": "magnetic ground state among collinear orders", "method": {"name": "r²SCAN", "program": "dft", "known_error": "On metals of V to Ni other than oxides and halides in our tests, it told rightly whether a magnet has a net moment or is an antiferromagnet in 82 of 96, made strong magnets' net moments 14% too large on average, and gave moments to 13 of 22 that have no magnetic order. Its competing phases and elements may have used any of our builds. Put on one zero, their energies agreed within 0.13 meV per atom in nine of ten, but about one magnetic run in fifty ended in another state."}, "notes": ["The moments are spins alone, and a site's is that within a sphere whose radius is about 0.4 of its atom's shortest bond.", "Moments that are too large can reverse the polarisation's sign, as they do in iron.", "In our tests r²SCAN made most magnetic metals' net moments too large, a few by over half. A weak moment can be several times too large, and even a large one may not be real."], "caution": "Some of these results are doubtful; see the notes after them.", "structure": {"cell": {"a": 4.74}, "sites": [["V", "6f", 0.2442, 0, 0.5], ["Mn", "1a", 0, 0, 0], ["Al", "1b", 0.5, 0.5, 0.5]], "relaxed_in": "r²SCAN", "starting_structure": "a guess, made by putting other elements into a known structure and scaling its cell"}, "values": {"magnetic_order": "ferrimagnetic", "kind_of_order_is_decided_in_this_method": true, "net_moment_μB_per_formula_unit": 0.1, "magnetisation_T": 0.011, "site_moments_μB": {"V": 0.34, "Mn": -2.64}, "spin_polarisation_at_fermi_level_percent": -5, "list_of_orders": [{"order": "parallel spins on Mn with V opposed", "energy_meV_per_magnetic_atom": 0}, {"order": "spins opposed in 1/3 of the Mn–Mn pairs at 4.74 Å", "energy_meV_per_magnetic_atom": 155}, {"order": "spins opposed in all of the Mn–Mn pairs at 4.74 Å (1.8 μB on Mn)", "energy_meV_per_magnetic_atom": 213}, {"order": "no moments", "energy_meV_per_magnetic_atom": 269}]}, "ground_state": {"method": "r²SCAN", "program": "dft", "energy_above_hull_meV_per_atom": 54}, "notes_on_the_results": {"notes": ["By their coarse meshes of k-points, the list's energies can be several meV off.", "The polarisation is averaged over about 0.1 eV, and is negative since it favours the minority spin.", "This is the lowest state found from 16 collinear starts. The list's distances and energies, per Mn, are from rougher runs with fewer k-points, on the structure relaxed from parallel spins. With the two compared states relaxed and with the full k-points, the best other state whose large spins aren't parallel lies 144 meV per Mn higher."]}}